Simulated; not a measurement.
{"solid": "Ni5P4", "about": "A crystal that was tested as a rival to conductors in their atomic layer deposition. It may be unstable, or no solid at these temperatures. It was relaxed from a database's structure, with no shaking. No other forms were searched, so this needn't be the lowest or the usual one.", "method": "Plane-wave PAW DFT, with no Hubbard U or spin–orbit coupling. rev-vdW-DF2 made the structures, and the other functionals are single points on those. Each energy had a search for lower electronic states, and is extrapolated to no smearing. optB88-vdW is close kin to rev-vdW-DF2, so their agreement shows little, and RPBE has no dispersion, which leaves layered and molecular crystals strained or unbound. Every functional's thermal terms come from rev-vdW-DF2's harmonic phonons (by phonopy), at a fixed volume, with no electronic, magnetic or configurational entropy. Melting, sublimation and other changes of phase are ignored.", "lab_check": "This sort of solid hasn't been checked against measurements here.", "formation_in_eV_an_atom": {"from": "solid Ni and black phosphorus", "static_energy": {"rev-vdW-DF2": -0.49, "r²SCAN+rVV10": -0.515, "optB88-vdW": -0.445, "RPBE": -0.465}, "agreement_on_that": "The methods agree on the sign, and range over 0.07 eV an atom, or 15% of their mean.", "enthalpy_at_298_K": {"rev-vdW-DF2": -0.489, "r²SCAN+rVV10": -0.514, "optB88-vdW": -0.445, "RPBE": -0.465}, "free_energy_at_200_°C": {"rev-vdW-DF2": -0.484, "r²SCAN+rVV10": -0.509, "optB88-vdW": -0.439, "RPBE": -0.459}, "free_energy_at_300_°C": {"rev-vdW-DF2": -0.483, "r²SCAN+rVV10": -0.507, "optB88-vdW": -0.438, "RPBE": -0.458}, "free_energy_at_400_°C": {"rev-vdW-DF2": -0.481, "r²SCAN+rVV10": -0.506, "optB88-vdW": -0.437, "RPBE": -0.457}}, "in_rev-vdW-DF2": {"space_group": "P6_3mc (186)", "volume_in_Å³_an_atom": 12.12, "shortest_distances_in_Å": {"Ni–Ni": 2.467, "Ni–P": 2.16, "P–P": 2.199}, "structure": {"cell": {"a_Å": 6.774, "b_Å": 6.774, "c_Å": 10.981, "alpha": 90.0, "beta": 90.0, "gamma": 120.0}, "fractional_positions": "Ni 0.9191 0.4596 0.3797; Ni 0.4596 0.5404 0.8797; Ni 0.0000 0.0000 0.1999; Ni 0.0000 0.0000 0.6999; Ni 0.5404 0.0809 0.3797; Ni 0.4596 0.9191 0.8797; Ni 0.0809 0.5404 0.8797; Ni 0.5404 0.4596 0.3797; Ni 0.7927 0.2073 0.7376; Ni 0.5854 0.7927 0.2376; Ni 0.2073 0.4146 0.2376; Ni 0.7927 0.5854 0.7376; Ni 0.4146 0.2073 0.7376; Ni 0.2073 0.7927 0.2376; Ni 0.4630 0.5370 0.5891; Ni 0.9260 0.4630 0.0891; Ni 0.5370 0.0740 0.0891; Ni 0.4630 0.9260 0.5891; Ni 0.0740 0.5370 0.5891; Ni 0.5370 0.4630 0.0891; P 0.6667 0.3333 0.5587; P 0.3333 0.6667 0.0587; P 0.0000 0.0000 0.5007; P 0.0000 0.0000 0.0007; P 0.8207 0.1793 0.9422; P 0.6415 0.8207 0.4422; P 0.1793 0.3585 0.4422; P 0.8207 0.6415 0.9422; P 0.3585 0.1793 0.9422; P 0.1793 0.8207 0.4422; P 0.1817 0.8183 0.7315; P 0.3635 0.1817 0.2315; P 0.8183 0.6365 0.2315; P 0.1817 0.3635 0.7315; P 0.6365 0.8183 0.7315; P 0.8183 0.1817 0.2315"}, "phonons": {"atoms_in_the_supercell": 108, "highest_in_cm⁻¹_with_no_LO–TO_splitting": 471, "zero_point_energy_in_eV_an_atom": 0.046, "entropy_at_298_K_in_J/K_a_mole_of_formula_units": 220.5}}, "run_times": ["rev-vdW-DF2 relaxation of a crystal (36 atoms): 21 s on 16 vCPUs (AMD EPYC).", "rev-vdW-DF2 single point, with a search for lower electronic states (36 atoms): 97 s on 16 vCPUs (AMD EPYC).", "r²SCAN+rVV10 single point, with a search for lower electronic states (36 atoms): 128 s on 16 vCPUs (AMD EPYC).", "optB88-vdW single point, with a search for lower electronic states (36 atoms): 86 s on 16 vCPUs (AMD EPYC).", "RPBE single point, with a search for lower electronic states (36 atoms): 93 s on 16 vCPUs (AMD EPYC).", "rev-vdW-DF2 forces for phonopy's finite displacements, in the DFT code (108 atoms): 467 s on 16 vCPUs (AMD EPYC)."]}